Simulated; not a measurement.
{"material": "F-43m VFeSb(110) on Cm AlGa₃N₄(010) [wurtzite (11-20)]", "family": "junctions of semiconductors and insulators", "design": {"substrate": "AlGa3N4", "film": "VFeSb", "fit": 1}, "method": "One abrupt interface between two stoichiometric slabs in vacuum, at 0 K, with the film strained to the substrate. Indices are on the axes of each space group's standard setting. Each crystal was relaxed beforehand in r²SCAN+rVV10 in VASP. The learned potential PET-MAD ranked its faces and endings, and with D3 chose the arrangement, and but for magnetic metals and some other magnets set the film's thinning and inner displacements and each slab's far face, which DFT holds as they are. r²SCAN+rVV10 in our DFT code (PAW, 480 eV, dipole correction) relaxed up to 6 Å on each side of the interface, and the same atoms of each slab alone, for up to three pairs of endings. The values are those of the pair with the highest work of separation less the cost of its two cuts, which is the potential's less what the bare slabs gain in DFT. Band edges are those of the unstrained bulk crystals in HSE06, plus any spin–orbit shift from r²SCAN in VASP, lined up by the atoms' potentials in each slab's middle, and followed to the interface along any field there.", "check_against_measurements": {"summary": "The valence offsets were compared with published measurements on 103 pairs, whatever face was measured, and the conduction offsets on 40, many of them derived from measured gaps. They were 0.91 and 0.93 eV off (root mean square). Half of the valence offsets were within 0.38 eV, but 19 missed by over 1 eV, and the worst by 3.9 eV. Sorted afterwards, those with a face that is said to be made neutral by a partly filled plane, or with a warning of a field, did no better than predicting no change, and those with a gap of over 6 eV were about 1.2 eV off. The work and the dipole are unchecked. About a fifth of the library was added after this comparison: most of its magnets, ordered alloys and semimetals, every crystal of over 24 atoms, and those with Pr, Nd or a noble gas.", "properties": {"valence offset": {"bar": "missed, with a mean error in a change of 0.92 eV, against a bar of 0.35 and 1.76 for predicting no change", "least_change_taken_as_resolved": "0.95 eV"}, "conduction offset": {"bar": "missed, with a mean error in a change of 0.70 eV, against a bar of 0.35 and 1.42 for predicting no change", "least_change_taken_as_resolved": "0.95 eV"}}}, "known_limit": "Our DFT code often warns that a k-mesh, which is shifted off Γ, lacks the crystal's symmetry. For 107 bulk crystals with that warning, the HSE06 gaps were within 0.1 eV of VASP's. Its effect on the slabs is untested.", "warnings": ["AlGa₃N₄ is a small ordered cell, which stands for a crystal whose mixed atoms are usually disordered. Its gap and band edges may differ from a random one's by a few tenths of an eV.", "Nothing tests how far the two crystals would react in time, or whether this interface could be grown. Other faces, endings or oxygen contents can give very different values."], "caution": "Some of these results are doubtful; see the notes after them.", "substrate": {"formula": "AlGa3N4", "space_group": "Cm", "lattice_lengths_A": [11.642, 3.161, 5.475], "face": "(010)", "cells_in_the_ending": 1, "outer_planes_before_relaxing": "AlGa₃N₄, AlGa₃N₄ at 1.6 Å", "on_the_relaxed_bare_face": "each element's outermost atom lies at a depth of 0.0 Å for N, 0.2 Å for Ga and 0.3 Å for Al", "hse06_gap_eV": 3.73, "r2scan_rvv10_gap_without_spin_orbit_coupling_eV": 2.87, "spin_orbit_coupling_included": true, "bare_ionisation_energy_eV": 6.68, "bare_electron_affinity_eV": 2.95}, "film": {"formula": "VFeSb", "space_group": "F-43m", "lattice_lengths_A": [5.738, 5.738, 5.738], "face": "(110)", "cells_in_the_ending": 1, "outer_planes_before_relaxing": "VFeSb, VFeSb at 2.0 Å", "on_the_relaxed_bare_face": "each element's outermost atom lies at a depth of 0.0 Å for Sb, 0.5 Å for Fe and 0.5 Å for V", "note": "The lattice lengths are the unstrained crystal's, and the bare levels the strained film's.", "hse06_gap_eV": 1.44, "r2scan_rvv10_gap_without_spin_orbit_coupling_eV": 0.6, "spin_orbit_coupling_included": true, "bare_ionisation_energy_eV": 5.0, "bare_electron_affinity_eV": 3.55}, "fit": "5 cells of VFeSb(110) on 2 of AlGa₃N₄(010), with [001] along [001], in 112.5 Å² and 357 atoms; the film is strained by +1.3% and −4.6% in the plane and +1.3% along its normal", "values": {"valence_offset_eV": 1.61, "conduction_offset_eV": -0.68, "work_of_separation_J_per_m2": 2.02, "shortest_distance_across_A": 1.95, "interface_dipole_eV": -0.08, "alignment": "straddling (type I), with the lower conduction edge in VFeSb and the higher valence edge in VFeSb"}, "standard_errors": {}, "definitions": {"valence_offset_eV": "The film's valence edge less the substrate's.", "conduction_offset_eV": "The film's conduction edge less the substrate's.", "work_of_separation_J_per_m2": "The energy to part the interface into two relaxed slabs, with the film still strained.", "shortest_distance_across_A": "The shortest distance between an atom of the substrate and one of the film.", "interface_dipole_eV": "How far joining raises the film's levels against the substrate's, from where a common vacuum level puts them."}, "search": ["the learned potential PET-MAD, with D3's dispersion, relaxed 32 placings, and has a work of separation of 2.15 J/m² for this one", "AlGa₃N₄ ends, before relaxing and in one cell of its face, in AlGa₃N₄, AlGa₃N₄ at 1.6 Å", "VFeSb ends, before relaxing and in one cell of its face, in VFeSb, VFeSb at 2.0 Å", "AlGa₃N₄'s indices are on its ordered cell's axes, and its (010) is the (11-20) face of its parent wurtzite"], "other_endings": [], "bonding": "shortest distance across 1.95 Å (V–N, the film's atom first); contacts within 1.17 times their covalent radii and 0.7 Å of both atoms' shortest: V–N 4.4 per nm² at 1.95–2.32 Å, Fe–N 3.6 per nm² at 2.00–2.22 Å, Fe–Ga 3.6 per nm² at 2.33–2.57 Å, Fe–Al 1.8 per nm² at 2.38–2.65 Å, V–Ga 4.4 per nm² at 2.51–2.87 Å, V–Al 0.9 per nm² at 2.64 Å, Sb–Ga 2.7 per nm² at 2.66–2.75 Å, Sb–Al 1.8 per nm² at 2.86–3.03 Å", "structure": {"cell_A": [[5.475, 0.0, 0.0], [0.002, 20.548, 0.0], [0.0, 0.0, 53.76]], "symbols": "Ga Ga Ga Al N N N N Ga Ga Ga Al N N N N Ga Ga Ga Al N N N N Ga Ga Ga Al N N N N Ga Ga Ga Al N N N N Ga Ga Ga Al N N N N Ga Ga Ga Al N N N N Ga Ga Ga Al N N N N Ga Ga Ga Al N N N N Ga Ga Ga Al N N N N Ga Ga Ga Al N N N N Ga Ga Ga Al N N N N Ga Ga Ga Al N N N N Ga Ga Ga Al N N N N Ga Ga Ga Al N N N N Ga Ga Ga Al N N N N Ga Ga Ga Al N N N N Ga Ga Ga Al N N N N Ga Ga Ga Al N N N N Ga Ga Ga Al N N N N Ga Ga Ga Al N N N N Ga Ga Ga Al N N N N Ga Ga Ga Al N N N N Ga Ga Ga Al N N N N V Fe Sb V Fe Sb V Fe Sb V Fe Sb V Fe Sb V Fe Sb V Fe Sb V Fe Sb V Fe Sb V Fe Sb V Fe Sb V Fe Sb V Fe Sb V Fe Sb V Fe Sb V Fe Sb V Fe Sb V Fe Sb V Fe Sb V Fe Sb V Fe Sb V Fe Sb V Fe Sb V Fe Sb V Fe Sb V Fe Sb V Fe Sb V Fe Sb V Fe Sb V Fe Sb V Fe Sb V Fe Sb V Fe Sb V Fe Sb V Fe Sb V Fe Sb V Fe Sb V Fe Sb V Fe Sb V Fe Sb V Fe Sb V Fe Sb V Fe Sb V Fe Sb V Fe Sb V Fe Sb V Fe Sb V Fe Sb V Fe Sb V Fe Sb V Fe Sb V Fe Sb V Fe Sb V Fe Sb V Fe Sb", "substrate_atoms": 192, "positions_from_the_learned_potential_A": [[2.54, 5.03, 7.02], [1.08, 2.45, 7.04], [2.56, 20.45, 7.03], [1.09, 7.61, 7.06], [2.76, 3.22, 6.88], [0.88, 0.65, 6.77], [2.71, 8.36, 6.83], [0.9, 5.85, 6.82], [5.45, 10.28, 8.34], [3.67, 7.72, 8.35], [5.46, 5.15, 8.34], [3.66, 2.59, 8.38], [0.04, 8.32, 8.41], [3.65, 5.78, 8.38], [5.44, 3.2, 8.39], [3.65, 0.69, 8.38], [2.73, 5.14, 9.99], [0.92, 2.58, 10.0], [2.74, 0.01, 10.0], [0.92, 7.72, 10.0], [2.78, 3.17, 9.98], [0.9, 0.63, 9.96], [2.71, 8.34, 9.98], [0.91, 5.81, 9.97], [5.48, 10.27, 11.56], [3.65, 7.72, 11.56], [0.01, 5.16, 11.56], [3.65, 2.59, 11.56], [0.04, 8.31, 11.56], [3.65, 5.77, 11.56], [5.44, 3.21, 11.56], [3.66, 0.69, 11.56], [2.74, 5.14, 13.14], [0.91, 2.58, 13.14], [2.75, 0.02, 13.14], [0.92, 7.72, 13.14], [2.78, 3.17, 13.14], [0.91, 0.64, 13.14], [2.7, 8.34, 13.14], [0.92, 5.83, 13.14], [5.48, 10.27, 14.72], [3.65, 7.72, 14.72], [0.01, 5.16, 14.72], [3.65, 2.59, 14.72], [0.04, 8.31, 14.72], [3.65, 5.77, 14.72], [5.44, 3.21, 14.72], [3.66, 0.69, 14.72], [2.74, 5.14, 16.3], [0.91, 2.58, 16.3], [2.75, 0.02, 16.3], [0.92, 7.72, 16.3], [2.78, 3.17, 16.3], [0.91, 0.64, 16.3], [2.7, 8.34, 16.3], [0.92, 5.83, 16.3], [5.48, 10.27, 17.88], [3.65, 7.72, 17.88], [0.01, 5.16, 17.88], [3.65, 2.59, 17.88], [0.04, 8.31, 17.88], [3.65, 5.77, 17.88], [5.44, 3.21, 17.88], [3.66, 0.69, 17.88], [2.72, 5.13, 19.43], [0.91, 2.58, 19.46], [2.76, 0.02, 19.47], [0.9, 7.72, 19.43], [2.77, 3.17, 19.46], [0.93, 0.64, 19.47], [2.68, 8.35, 19.43], [0.91, 5.82, 19.46], [5.44, 10.28, 21.01], [3.63, 7.71, 20.96], [5.45, 5.16, 21.01], [3.64, 2.58, 21.02], [5.47, 8.32, 20.99], [3.63, 5.78, 21.01], [5.43, 3.21, 21.07], [3.69, 0.68, 21.09], [2.69, 5.14, 22.57], [0.88, 2.65, 22.7], [2.79, 0.04, 22.69], [0.88, 7.75, 22.54], [2.73, 3.19, 22.59], [0.98, 0.72, 22.62], [2.62, 8.39, 22.5], [0.92, 5.87, 22.58], [5.46, 10.31, 24.2], [3.59, 7.75, 23.95], [5.44, 5.35, 24.12], [3.7, 2.6, 24.06], [5.44, 8.32, 24.09], [3.62, 5.89, 24.02], [5.34, 3.4, 24.22], [3.8, 0.76, 24.37], [2.54, 15.3, 7.02], [1.08, 12.72, 7.04], [2.56, 10.17, 7.03], [1.09, 17.89, 7.06], [2.76, 13.49, 6.88], [0.88, 10.92, 6.77], [2.71, 18.64, 6.83], [0.9, 16.13, 6.82], [5.45, 0.0, 8.34], [3.67, 17.99, 8.35], [5.46, 15.43, 8.34], [3.67, 12.86, 8.38], [0.04, 18.6, 8.41], [3.65, 16.06, 8.38], [5.44, 13.48, 8.39], [3.65, 10.96, 8.38], [2.73, 15.41, 9.99], [0.92, 12.86, 10.0], [2.74, 10.29, 10.0], [0.92, 17.99, 10.0], [2.78, 13.45, 9.98], [0.9, 10.91, 9.96], [2.71, 18.61, 9.98], [0.91, 16.09, 9.97], [5.48, 20.55, 11.56], [3.65, 17.99, 11.56], [0.01, 15.43, 11.56], [3.65, 12.86, 11.56], [0.04, 18.59, 11.56], [3.65, 16.05, 11.56], [5.44, 13.48, 11.56], [3.66, 10.96, 11.56], [2.74, 15.41, 13.14], [0.92, 12.86, 13.14], [2.75, 10.29, 13.14], [0.92, 18.0, 13.14], [2.78, 13.45, 13.14], [0.91, 10.91, 13.14], [2.7, 18.62, 13.14], [0.92, 16.1, 13.14], [5.48, 20.55, 14.72], [3.65, 17.99, 14.72], [0.01, 15.43, 14.72], [3.65, 12.86, 14.72], [0.04, 18.59, 14.72], [3.65, 16.05, 14.72], [5.44, 13.48, 14.72], [3.66, 10.96, 14.72], [2.74, 15.41, 16.3], [0.92, 12.86, 16.3], [2.75, 10.29, 16.3], [0.92, 18.0, 16.3], [2.78, 13.45, 16.3], [0.91, 10.91, 16.3], [2.7, 18.62, 16.3], [0.92, 16.1, 16.3], [5.48, 20.55, 17.88], [3.65, 17.99, 17.88], [0.01, 15.43, 17.88], [3.65, 12.86, 17.88], [0.04, 18.59, 17.88], [3.65, 16.05, 17.88], [5.44, 13.48, 17.88], [3.66, 10.96, 17.88], [2.76, 15.42, 19.48], [0.92, 12.87, 19.45], [2.73, 10.3, 19.43], [0.93, 17.99, 19.43], [2.77, 13.47, 19.44], [0.91, 10.92, 19.47], [2.72, 18.61, 19.47], [0.94, 16.09, 19.48], [0.04, 20.54, 21.03], [3.68, 18.01, 21.04], [0.04, 15.41, 21.05], [3.65, 12.86, 20.98], [0.06, 18.58, 20.99], [3.69, 16.06, 21.1], [5.44, 13.46, 21.05], [3.64, 10.97, 21.01], [2.81, 15.41, 22.7], [0.9, 12.81, 22.63], [2.72, 10.31, 22.57], [0.91, 17.95, 22.58], [2.73, 13.46, 22.53], [0.89, 10.88, 22.62], [2.67, 18.63, 22.6], [0.98, 16.04, 22.67], [0.1, 20.46, 24.05], [3.61, 18.2, 24.21], [0.17, 15.21, 24.21], [3.64, 12.85, 23.99], [5.4, 18.62, 23.93], [3.79, 15.71, 24.44], [5.43, 13.31, 24.24], [3.64, 10.98, 24.08], [4.6, 20.51, 46.51], [3.28, 2.01, 46.56], [1.81, 20.5, 46.99], [1.99, 2.01, 44.82], [0.57, 20.51, 44.72], [4.73, 2.01, 44.6], [4.71, 20.51, 42.6], [3.34, 2.01, 42.59], [1.98, 20.5, 42.69], [2.01, 2.01, 40.59], [0.64, 20.51, 40.59], [4.74, 2.01, 40.59], [4.74, 20.51, 38.54], [3.37, 2.01, 38.54], [2.01, 20.51, 38.54], [2.01, 2.01, 36.48], [0.64, 20.51, 36.48], [4.74, 2.01, 36.48], [4.74, 20.51, 34.43], [3.37, 2.01, 34.43], [2.01, 20.51, 34.43], [2.01, 2.01, 32.37], [0.64, 20.51, 32.37], [4.74, 2.01, 32.37], [4.69, 20.51, 30.36], [3.35, 2.03, 30.34], [1.96, 20.54, 30.32], [1.91, 1.97, 28.27], [0.41, 20.47, 28.43], [4.64, 2.01, 28.24], [4.25, 20.37, 26.28], [3.22, 1.76, 26.24], [1.55, 20.44, 26.28], [4.59, 4.07, 46.51], [3.28, 6.12, 46.56], [1.81, 4.06, 46.99], [1.99, 6.12, 44.82], [0.57, 4.07, 44.72], [4.73, 6.12, 44.6], [4.71, 4.07, 42.6], [3.34, 6.12, 42.59], [1.97, 4.07, 42.69], [2.01, 6.12, 40.59], [0.64, 4.07, 40.59], [4.74, 6.12, 40.59], [4.74, 4.07, 38.54], [3.37, 6.12, 38.54], [2.01, 4.07, 38.54], [2.01, 6.12, 36.48], [0.64, 4.07, 36.48], [4.74, 6.12, 36.48], [4.74, 4.07, 34.43], [3.37, 6.12, 34.43], [2.01, 4.07, 34.43], [2.01, 6.12, 32.37], [0.64, 4.07, 32.37], [4.74, 6.12, 32.37], [4.78, 4.06, 30.29], [3.47, 6.11, 30.23], [2.03, 4.09, 30.32], [2.22, 6.11, 28.25], [0.7, 3.98, 28.26], [4.94, 6.13, 28.18], [4.95, 3.9, 26.14], [3.81, 5.98, 25.98], [2.17, 4.08, 26.24], [4.59, 8.18, 46.51], [3.28, 10.23, 46.56], [1.81, 8.17, 46.99], [1.99, 10.23, 44.82], [0.57, 8.18, 44.72], [4.73, 10.23, 44.6], [4.71, 8.18, 42.6], [3.34, 10.23, 42.59], [1.97, 8.18, 42.69], [2.01, 10.23, 40.59], [0.64, 8.18, 40.59], [4.74, 10.23, 40.59], [4.74, 8.18, 38.54], [3.37, 10.23, 38.54], [2.01, 8.18, 38.54], [2.01, 10.23, 36.48], [0.64, 8.18, 36.48], [4.74, 10.23, 36.48], [4.74, 8.18, 34.43], [3.37, 10.23, 34.43], [2.01, 8.18, 34.43], [2.01, 10.23, 32.37], [0.64, 8.18, 32.37], [4.74, 10.23, 32.37], [4.86, 8.17, 30.27], [3.44, 10.24, 30.25], [2.11, 8.17, 30.36], [2.2, 10.26, 28.29], [0.86, 8.18, 28.26], [4.93, 10.22, 28.24], [5.19, 8.23, 26.0], [3.83, 10.47, 26.03], [2.41, 8.24, 26.32], [4.59, 12.29, 46.51], [3.28, 14.34, 46.56], [1.81, 12.28, 46.99], [1.99, 14.34, 44.82], [0.57, 12.29, 44.72], [4.73, 14.34, 44.6], [4.71, 12.29, 42.6], [3.34, 14.34, 42.59], [1.98, 12.29, 42.69], [2.01, 14.34, 40.59], [0.64, 12.29, 40.59], [4.74, 14.34, 40.59], [4.74, 12.29, 38.54], [3.38, 14.34, 38.54], [2.01, 12.29, 38.54], [2.01, 14.34, 36.48], [0.64, 12.29, 36.48], [4.74, 14.34, 36.48], [4.74, 12.29, 34.43], [3.38, 14.34, 34.43], [2.01, 12.29, 34.43], [2.01, 14.34, 32.37], [0.64, 12.29, 32.37], [4.74, 14.34, 32.37], [4.77, 12.32, 30.29], [3.35, 14.34, 30.33], [2.03, 12.28, 30.33], [1.87, 14.4, 28.28], [0.65, 12.38, 28.3], [4.59, 14.36, 28.18], [5.01, 12.38, 26.17], [3.22, 14.56, 26.11], [2.15, 12.3, 26.34], [4.6, 16.4, 46.51], [3.28, 18.45, 46.56], [1.81, 16.39, 46.99], [1.99, 18.45, 44.82], [0.57, 16.4, 44.72], [4.73, 18.45, 44.6], [4.71, 16.4, 42.6], [3.34, 18.45, 42.59], [1.98, 16.39, 42.69], [2.01, 18.45, 40.59], [0.64, 16.4, 40.59], [4.74, 18.45, 40.59], [4.74, 16.4, 38.54], [3.38, 18.45, 38.54], [2.01, 16.4, 38.54], [2.01, 18.45, 36.48], [0.64, 16.4, 36.48], [4.74, 18.45, 36.48], [4.74, 16.4, 34.43], [3.38, 18.45, 34.43], [2.01, 16.4, 34.43], [2.01, 18.45, 32.37], [0.64, 16.4, 32.37], [4.74, 18.45, 32.37], [4.69, 16.38, 30.36], [3.25, 18.45, 30.43], [1.96, 16.37, 30.33], [1.77, 18.44, 28.4], [0.44, 16.39, 28.42], [4.53, 18.42, 28.36], [4.26, 16.52, 26.16], [3.02, 18.43, 26.45], [1.52, 16.45, 26.24]], "relaxed_positions_A": [[2.54, 5.03, 7.02], [1.08, 2.45, 7.04], [2.56, 20.45, 7.03], [1.09, 7.61, 7.06], [2.76, 3.22, 6.88], [0.88, 0.65, 6.77], [2.71, 8.36, 6.83], [0.9, 5.85, 6.82], [5.45, 10.28, 8.34], [3.67, 7.72, 8.35], [5.46, 5.15, 8.34], [3.66, 2.59, 8.38], [0.04, 8.32, 8.41], [3.65, 5.78, 8.38], [5.44, 3.2, 8.39], [3.65, 0.69, 8.38], [2.73, 5.14, 9.99], [0.92, 2.58, 10.0], [2.74, 0.01, 10.0], [0.92, 7.72, 10.0], [2.78, 3.17, 9.98], [0.9, 0.63, 9.96], [2.71, 8.34, 9.98], [0.91, 5.81, 9.97], [5.48, 10.27, 11.56], [3.65, 7.72, 11.56], [0.01, 5.16, 11.56], [3.65, 2.59, 11.56], [0.04, 8.31, 11.56], [3.65, 5.77, 11.56], [5.44, 3.21, 11.56], [3.66, 0.69, 11.56], [2.74, 5.14, 13.14], [0.91, 2.58, 13.14], [2.75, 0.02, 13.14], [0.92, 7.72, 13.14], [2.78, 3.17, 13.14], [0.91, 0.64, 13.14], [2.7, 8.34, 13.14], [0.92, 5.83, 13.14], [5.48, 10.27, 14.72], [3.65, 7.72, 14.72], [0.01, 5.16, 14.72], [3.65, 2.59, 14.72], [0.04, 8.31, 14.72], [3.65, 5.77, 14.72], [5.44, 3.21, 14.72], [3.66, 0.69, 14.72], [2.74, 5.14, 16.3], [0.91, 2.58, 16.3], [2.75, 0.02, 16.3], [0.92, 7.72, 16.3], [2.78, 3.17, 16.3], [0.91, 0.64, 16.3], [2.7, 8.34, 16.3], [0.92, 5.83, 16.3], [5.48, 10.27, 17.88], [3.65, 7.72, 17.88], [0.01, 5.16, 17.88], [3.65, 2.59, 17.88], [0.04, 8.31, 17.88], [3.65, 5.77, 17.88], [5.44, 3.21, 17.88], [3.66, 0.69, 17.88], [2.73, 5.13, 19.44], [0.91, 2.58, 19.48], [2.76, 0.02, 19.48], [0.9, 7.72, 19.45], [2.77, 3.17, 19.46], [0.93, 0.64, 19.46], [2.68, 8.35, 19.43], [0.91, 5.82, 19.46], [5.45, 10.28, 21.04], [3.62, 7.72, 20.98], [5.46, 5.16, 21.04], [3.65, 2.58, 21.03], [5.47, 8.32, 21.0], [3.63, 5.78, 21.01], [5.43, 3.22, 21.06], [3.69, 0.68, 21.09], [2.71, 5.13, 22.58], [0.88, 2.64, 22.7], [2.79, 0.04, 22.72], [0.87, 7.76, 22.57], [2.74, 3.19, 22.58], [0.98, 0.71, 22.61], [2.62, 8.4, 22.51], [0.93, 5.87, 22.59], [5.45, 10.33, 24.23], [3.59, 7.71, 23.95], [5.49, 5.34, 24.18], [3.69, 2.62, 24.08], [5.41, 8.35, 24.09], [3.67, 5.87, 24.0], [5.36, 3.36, 24.21], [3.79, 0.76, 24.34], [2.54, 15.3, 7.02], [1.08, 12.72, 7.04], [2.56, 10.17, 7.03], [1.09, 17.89, 7.06], [2.76, 13.49, 6.88], [0.88, 10.92, 6.77], [2.71, 18.64, 6.83], [0.9, 16.13, 6.82], [5.45, 0.0, 8.34], [3.67, 17.99, 8.35], [5.46, 15.43, 8.34], [3.67, 12.86, 8.38], [0.04, 18.6, 8.41], [3.65, 16.06, 8.38], [5.44, 13.48, 8.39], [3.65, 10.96, 8.38], [2.73, 15.41, 9.99], [0.92, 12.86, 10.0], [2.74, 10.29, 10.0], [0.92, 17.99, 10.0], [2.78, 13.45, 9.98], [0.9, 10.91, 9.96], [2.71, 18.61, 9.98], [0.91, 16.09, 9.97], [5.48, 20.55, 11.56], [3.65, 17.99, 11.56], [0.01, 15.43, 11.56], [3.65, 12.86, 11.56], [0.04, 18.59, 11.56], [3.65, 16.05, 11.56], [5.44, 13.48, 11.56], [3.66, 10.96, 11.56], [2.74, 15.41, 13.14], [0.92, 12.86, 13.14], [2.75, 10.29, 13.14], [0.92, 18.0, 13.14], [2.78, 13.45, 13.14], [0.91, 10.91, 13.14], [2.7, 18.62, 13.14], [0.92, 16.1, 13.14], [5.48, 20.55, 14.72], [3.65, 17.99, 14.72], [0.01, 15.43, 14.72], [3.65, 12.86, 14.72], [0.04, 18.59, 14.72], [3.65, 16.05, 14.72], [5.44, 13.48, 14.72], [3.66, 10.96, 14.72], [2.74, 15.41, 16.3], [0.92, 12.86, 16.3], [2.75, 10.29, 16.3], [0.92, 18.0, 16.3], [2.78, 13.45, 16.3], [0.91, 10.91, 16.3], [2.7, 18.62, 16.3], [0.92, 16.1, 16.3], [5.48, 20.55, 17.88], [3.65, 17.99, 17.88], [0.01, 15.43, 17.88], [3.65, 12.86, 17.88], [0.04, 18.59, 17.88], [3.65, 16.05, 17.88], [5.44, 13.48, 17.88], [3.66, 10.96, 17.88], [2.76, 15.42, 19.49], [0.92, 12.86, 19.46], [2.74, 10.3, 19.45], [0.93, 17.99, 19.44], [2.77, 13.47, 19.44], [0.91, 10.92, 19.46], [2.72, 18.62, 19.46], [0.94, 16.09, 19.46], [0.04, 20.54, 21.05], [3.68, 18.01, 21.05], [0.05, 15.41, 21.05], [3.65, 12.87, 20.99], [0.06, 18.59, 20.99], [3.69, 16.06, 21.09], [5.44, 13.47, 21.04], [3.65, 10.97, 21.02], [2.81, 15.42, 22.69], [0.91, 12.82, 22.64], [2.73, 10.33, 22.61], [0.9, 17.96, 22.59], [2.74, 13.48, 22.52], [0.9, 10.89, 22.63], [2.66, 18.63, 22.6], [0.98, 16.06, 22.64], [0.1, 20.47, 24.07], [3.58, 18.16, 24.23], [0.17, 15.26, 24.21], [3.66, 12.91, 24.01], [5.36, 18.62, 23.92], [3.77, 15.74, 24.42], [5.44, 13.37, 24.21], [3.66, 11.04, 24.1], [4.55, 20.5, 46.56], [3.24, 2.0, 46.6], [1.77, 20.5, 47.03], [1.95, 2.01, 44.86], [0.53, 20.5, 44.77], [4.68, 2.01, 44.64], [4.67, 20.5, 42.64], [3.3, 2.0, 42.63], [1.93, 20.5, 42.73], [1.96, 2.0, 40.64], [0.6, 20.5, 40.64], [4.7, 2.0, 40.64], [4.7, 20.5, 38.58], [3.33, 2.0, 38.58], [1.96, 20.5, 38.58], [1.96, 2.0, 36.53], [0.6, 20.5, 36.53], [4.7, 2.0, 36.53], [4.7, 20.5, 34.47], [3.33, 2.0, 34.47], [1.96, 20.5, 34.47], [1.96, 2.0, 32.42], [0.6, 20.5, 32.42], [4.7, 2.0, 32.42], [4.66, 20.5, 30.39], [3.33, 2.03, 30.37], [1.93, 20.53, 30.37], [1.9, 1.96, 28.27], [0.42, 20.47, 28.44], [4.64, 2.01, 28.28], [4.25, 20.37, 26.28], [3.24, 1.74, 26.25], [1.56, 20.45, 26.3], [4.55, 4.06, 46.56], [3.24, 6.11, 46.6], [1.77, 4.06, 47.03], [1.95, 6.12, 44.86], [0.53, 4.06, 44.77], [4.68, 6.12, 44.64], [4.67, 4.06, 42.64], [3.3, 6.11, 42.63], [1.93, 4.06, 42.73], [1.96, 6.11, 40.64], [0.59, 4.06, 40.64], [4.7, 6.11, 40.64], [4.7, 4.06, 38.58], [3.33, 6.11, 38.58], [1.96, 4.06, 38.58], [1.96, 6.11, 36.53], [0.59, 4.06, 36.53], [4.7, 6.11, 36.53], [4.7, 4.06, 34.47], [3.33, 6.11, 34.47], [1.96, 4.06, 34.47], [1.96, 6.11, 32.42], [0.59, 4.06, 32.42], [4.7, 6.11, 32.42], [4.73, 4.04, 30.32], [3.43, 6.11, 30.26], [1.99, 4.08, 30.36], [2.18, 6.14, 28.29], [0.7, 3.98, 28.25], [4.91, 6.12, 28.21], [5.05, 3.86, 26.16], [3.84, 6.15, 25.97], [2.24, 4.13, 26.26], [4.55, 8.17, 46.56], [3.24, 10.22, 46.6], [1.77, 8.17, 47.03], [1.95, 10.22, 44.86], [0.53, 8.17, 44.77], [4.68, 10.23, 44.64], [4.67, 8.17, 42.64], [3.3, 10.22, 42.63], [1.93, 8.17, 42.73], [1.96, 10.22, 40.64], [0.59, 8.17, 40.64], [4.7, 10.22, 40.64], [4.7, 8.17, 38.58], [3.33, 10.22, 38.58], [1.96, 8.17, 38.58], [1.96, 10.22, 36.53], [0.59, 8.17, 36.53], [4.7, 10.22, 36.53], [4.7, 8.17, 34.47], [3.33, 10.22, 34.47], [1.96, 8.17, 34.47], [1.96, 10.22, 32.42], [0.59, 8.17, 32.42], [4.7, 10.22, 32.42], [4.81, 8.15, 30.32], [3.4, 10.24, 30.29], [2.08, 8.17, 30.43], [2.16, 10.24, 28.32], [0.85, 8.16, 28.33], [4.89, 10.19, 28.29], [5.11, 8.21, 26.01], [3.79, 10.41, 26.08], [2.3, 8.24, 26.32], [4.55, 12.28, 46.56], [3.24, 14.33, 46.6], [1.77, 12.28, 47.03], [1.95, 14.33, 44.86], [0.53, 12.28, 44.77], [4.68, 14.34, 44.64], [4.67, 12.28, 42.64], [3.3, 14.33, 42.63], [1.93, 12.28, 42.73], [1.96, 14.33, 40.64], [0.59, 12.28, 40.64], [4.7, 14.33, 40.64], [4.7, 12.28, 38.58], [3.33, 14.33, 38.58], [1.96, 12.28, 38.58], [1.96, 14.33, 36.53], [0.59, 12.28, 36.53], [4.7, 14.33, 36.53], [4.7, 12.28, 34.47], [3.33, 14.33, 34.47], [1.96, 12.28, 34.47], [1.96, 14.33, 32.42], [0.59, 12.28, 32.42], [4.7, 14.33, 32.42], [4.7, 12.31, 30.34], [3.31, 14.31, 30.35], [1.97, 12.27, 30.36], [1.83, 14.38, 28.29], [0.62, 12.37, 28.28], [4.55, 14.35, 28.21], [4.95, 12.33, 26.23], [3.21, 14.52, 26.06], [2.1, 12.25, 26.31], [4.55, 16.39, 46.56], [3.24, 18.44, 46.6], [1.77, 16.39, 47.03], [1.95, 18.44, 44.86], [0.53, 16.39, 44.77], [4.68, 18.44, 44.64], [4.67, 16.39, 42.64], [3.3, 18.44, 42.63], [1.93, 16.39, 42.73], [1.96, 18.44, 40.64], [0.59, 16.39, 40.64], [4.7, 18.44, 40.64], [4.7, 16.39, 38.58], [3.33, 18.44, 38.58], [1.96, 16.39, 38.58], [1.96, 18.44, 36.53], [0.59, 16.39, 36.53], [4.7, 18.44, 36.53], [4.7, 16.39, 34.47], [3.33, 18.44, 34.47], [1.96, 16.39, 34.47], [1.96, 18.44, 32.42], [0.59, 16.39, 32.42], [4.7, 18.44, 32.42], [4.65, 16.38, 30.39], [3.24, 18.44, 30.45], [1.93, 16.36, 30.37], [1.76, 18.44, 28.41], [0.43, 16.37, 28.42], [4.54, 18.42, 28.4], [4.22, 16.51, 26.19], [3.05, 18.41, 26.48], [1.51, 16.43, 26.27]], "largest_force_eV_per_A": 0.079}, "notes_on_the_results": {"warnings": ["Alone, the slab of VFeSb has states deep in its gap, as a face that isn't fully reconstructed does. Its bare levels, the dipole and the work may therefore be far from a real surface's, and so may the line-up where the crystals hardly bond.", "The joined cell has next to no gap in r²SCAN, so the offsets depend on how the states there are filled."]}, "run_times": ["structure search with the learned potential PET-MAD and D3 (357 atoms): 811 s on 16 vCPUs (Intel Xeon).", "r²SCAN+rVV10 potentials and edges of a bulk crystal in our DFT code, 2 runs (3 to 8 atoms): 7 to 8 s each on 16 vCPUs (Intel Xeon).", "HSE06 band edges of a bulk crystal in our DFT code, 2 runs (3 to 8 atoms): 13 to 14 s each on 16 vCPUs (AMD EPYC, Intel Xeon).", "r²SCAN+rVV10 relaxation of a slab in our DFT code (357 atoms): 2,261 s on 60 vCPUs (Intel Xeon).", "r²SCAN+rVV10 single point of a slab in our DFT code (357 atoms): 923 s on 60 vCPUs (Intel Xeon).", "r²SCAN+rVV10 relaxation of a slab in our DFT code, 2 runs (165 to 192 atoms): 575 to 816 s each on 16 vCPUs (Intel Xeon).", "r²SCAN+rVV10 single point of a slab in our DFT code, 2 runs (165 to 192 atoms): 285 to 299 s each on 16 vCPUs (AMD EPYC, Intel Xeon)."]}